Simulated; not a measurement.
{"film": "amorphous Ga₂O₃", "defect": "an added N₂ molecule", "series": "N₂ molecules in amorphous Ga₂O₃, from site to site", "method": "Plane-wave PAW DFT in our DFT code, at the one k-point (¼, ¼, ¼) and at the film's own fixed lattice. r²SCAN found the structures, with the middle of a smooth cutoff at 330 eV in the searches and then at 540 eV. HSE06, DD-PBE0 and HISS are single points at those structures, at 510 eV. DD-PBE0 has 1/ε∞ = 0.307 of exact exchange, by the film's calculated ε∞, and HISS is a double range-separated hybrid. An even number of electrons was relaxed without spin, and then tested for a lower magnetic state in r²SCAN, but not in the hybrids. \"HSE06, relaxed\" is no single point, but has each structure converged again in HSE06. At each charge DFT relaxed starting structures about the site. Where a first round of those gave a form of the wanted sort, with an even number of electrons, a learned potential proposed more. The lowest form of that sort was taken, which needn't be the lowest in the cell. Where hops were searched, it then settled, step by step, into any lower minimum that it reaches with its charge kept, either over less than 0.2 eV or, if that minimum is no hop away, by a way no higher than its lowest hop. The film wasn't annealed about it. Only whole, neutral N₂ was searched. The first starts lay within about 3.5 Å of the chosen O, and were followed wherever they relaxed to. No dispersion correction was added, which would lower a molecule's energy in the film. Its turning and rattling are treated as harmonic vibrations, which is crude in a wide void. A formation energy counts from the free molecule at rest. The edges are from a 2×2×2 mesh through Γ. Electrons that spread over more than a quarter of the atoms are the band's, and give no value. Atoms' charges and spins, lengths and harmonic wavenumbers are r²SCAN's, the last with all but the defect's own atoms held. A free energy adds the ideal gases, those atoms' modes and an O₂'s spin states, less the chosen O's three modes for each O of the film that those atoms include or replace, and no other change in the film's vibrations or edges. To see whether the glass itself had relaxed, each of r²SCAN's forms was undone and relaxed, which can miss a gain. A form one hop away wasn't, and may include one. It's the end of a hop that was recorded, and others may end lower. In, Ga and Zn count as bonded to O, F or N within 2.65, 2.35 and 2.5 Å, and to Cl within 0.35 more. Two anions are bonded within 2.1 Å, or 2.3 with Cl. A metal's count of O leaves out an added O₂. Its bond to O is broken or made if it passes that length by 0.15 Å on both sides. Coordinates are in Å from the middle of the defect's anions, or from the O that has most of a lone hole, as are a form's distances to the chosen site and to other forms. The film's change leaves out any atom that is added or taken out, with its bonds.", "film's_making": "The film is modelled by 8 cubic, periodic and stoichiometric cells of 180 atoms, with no surface and no hydrogen of their own. A learned potential cooled each from a melt, at 10 K/ps from 1,900 to 700 K, at no pressure. r²SCAN relaxed the cells to zero pressure, though a cube keeps a shear stress of about 1 GPa, and aged them: it put a vacancy (neutral, and +2) or a proton at each O, or a hydride beside each metal atom, relaxed, undid that and relaxed again, and kept any form that was over 0.04 eV lower with no O–O or metal–metal bond. A wider search can still find lower ones. A sputtered or ALD film isn't made so, and its structure may differ.", "known_errors": "At 30 sites of ten such defects in three compositions, r²SCAN's search was repeated with up to twice the starts and other random shakes. Of their 55 forms, 51 kept their energy within 0.05 eV. The other four differed by 0.3 to 0.5 eV (20 to 35% of r²SCAN's mean gap), two each way, so a search can miss a lower form. In cells four times as large, relaxed again in r²SCAN at the lower cutoff and with no new search, 55 formation energies moved by 0.13 eV, and 39 levels by 0.12 (root mean squares; both about 9% of that gap). Those of charged added O, of two holes and of two trapped electrons moved by up to 0.5. At the same structures, 16 r²SCAN levels differed in VASP by 0.04 eV, and 47 formation energies by 0.08 (root mean squares; 3 and 6% of that gap).", "lab_check": "No energy or level of this defect in an amorphous film was compared with a measurement, so those and their trends with composition are unchecked.", "cell": {"atoms": "Ga72 O108", "side_Å": 12.8, "film's_density_g/cm³": 5.26}, "site": "cell 7, site 178, an O that was chosen beside its cell's widest void", "cell's_gap_eV": {"r²SCAN": 2.29, "HSE06": 3.44, "DD-PBE0": 4.74, "HISS": 4.49, "HSE06, relaxed": 3.46}, "charges": [{"charge": "0", "starting_structures": "27", "it_is": "an N₂ molecule", "bonds": ["N–N at 1.094 Å"], "its_anions": [{"atom": "N", "its_metals_(and_how_many_O_each_has)": "none", "Bader_charge_e": -0.04}, {"atom": "N", "its_metals_(and_how_many_O_each_has)": "none", "Bader_charge_e": -0.05}], "from_the_chosen_site_Å": 2.5, "film's_change": {"furthest_move": "O by 0.36 Å"}, "atoms_within_3.5_Å_xyz": "N 0.46 -0.27 -0.13; N -0.46 0.27 0.13; O 0.11 -2.54 1.01; O -0.75 -1.82 -1.90; O -0.32 2.78 -0.02; O 2.15 0.95 1.54; Ga -0.40 -1.51 2.37; O 0.43 1.22 -2.54; O -1.59 -0.07 2.51; O -2.95 -0.46 -0.39; Ga 0.36 -0.63 -2.99; Ga 1.27 2.58 1.11; O 2.80 0.46 -1.33; Ga -2.96 0.17 1.30; Ga 3.26 0.03 0.34; Ga -0.79 2.63 -1.83; O -0.18 2.43 2.50", "its_own_atoms'_wavenumbers_cm⁻¹": [2388, 331, 262, 222, 179, 133], "formation_energy_eV": {"r²SCAN": 1.33, "HSE06": 1.7, "DD-PBE0": 1.64, "HISS": 1.57, "HSE06, relaxed": 1.69}, "to_add_for_a_free_energy_eV": {"against": "1 bar of N₂", "100 °C": 0.63}}], "note_on_the_runs": "A run of rough relaxations has up to four, with the time of all and the steps of the longest.", "run_times": ["rough r²SCAN relaxations of a search, in our DFT code, 8 runs (180 to 182 atoms): 172 to 2,103 s each on 4 vCPUs (AMD EPYC, Intel Xeon).", "relaxations with a learned potential, and not DFT (182 atoms): 4 s on one shared H100.", "r²SCAN relaxation and single point, in our DFT code (182 atoms): 430 s on 8 vCPUs (Intel Xeon).", "single points in HSE06, DD-PBE0, HISS, with the search for lower states, in our DFT code (182 atoms): 50 s on one H100.", "HSE06 relaxation and single point, in our DFT code (182 atoms): 26 s on one H100.", "r²SCAN force constants by finite differences, in our DFT code, 2 runs (180 to 182 atoms): 188 to 504 s each on 8 vCPUs (AMD EPYC, Intel Xeon).", "the molecule N₂ in each method, with its modes, in our DFT code (2 atoms): 323 s on 8 vCPUs (Intel Xeon).", "rough r²SCAN relaxations of a search, in our DFT code (180 atoms): 12 s on one H200.", "r²SCAN relaxation and single point, in our DFT code (180 atoms): 14 s on one H200.", "single points in HSE06, DD-PBE0, HISS, with the search for lower states, in our DFT code (180 atoms): 50 s on one H200.", "HSE06 relaxation and single point, in our DFT code (180 atoms): 19 s on one H200.", "single points in r²SCAN, HSE06, DD-PBE0, HISS, with the search for lower states, in our DFT code (180 atoms): 116 s on one H200.", "single points in HSE06, with the search for lower states, in our DFT code (180 atoms): 36 s on one H200."]}